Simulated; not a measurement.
{"property": "segregation of a dopant, solute or vacancy to a planar fault", "host": "ZnO", "host_structure": "wurtzite", "fault": "prismatic stacking fault on (1 1 -2 0), with a shift of 1/2[1 -1 0 1]", "guest": "Ga on a site of Zn, at a charge of +1", "series": ["Guests on sites of Zn at the prismatic stacking fault on (1 1 -2 0), with a shift of 1/2[1 -1 0 1] in wurtzite ZnO"], "definition": "A segregation energy is that of the cell with the guest at a site, less that with it at the reference, 12.2 Å from the fault's middle. A negative one means that the fault binds the guest. The cell has a uniform background of opposite charge, and no free carriers. The record is for this charge alone, which needn't be the stable one.", "method": "r²SCAN, with plane waves and PAW, in a fixed periodic cell of 240 sites, in which the faults lie 24 Å apart and the guest 10.4 Å from its images. The learned potential PET-MAD, which knows no charge, relaxed 24 starts, with the guest or its neighbours pushed off each site. r²SCAN relaxed every atom, from each ideal site, shaken and without symmetry. The plane waves faded out smoothly about a cutoff of 540 eV, with Gaussian smearing of 0.01 eV, and energies are taken to zero width. The k-mesh was 2×2×1, shifted off Γ. The DFT code's search for lower electronic states ran on each final structure, and included magnetic ones. HSE06 and PBEsol repeated the main sites as single points on r²SCAN's structures, at 510 and 510 eV. The structures were scaled by 0.999 for PBEsol, which brings the pure host to that functional's own volume. There is no spin–orbit coupling, and no vibration or temperature. Neighbours are listed out to 2.40 Å, or to 1.22 times the nearest one's distance if that is more.", "known_errors": "No segregation energy has been checked against a measurement. Wider or longer cells moved ten guests' energies by 0.003 eV (3%) on average, and at most by 0.019. A search with about three times the starts, and harder shakes, changed one of 32 cases drawn at random by over 0.01 eV: an interstitial H, by 0.08. None of those guests had a lone pair.", "segregation_energy_on_the_site_nearest_the_fault's_middle_eV": {"r2SCAN": 0.059, "HSE06": 0.053, "PBEsol": 0.04}, "agreement": "The methods agree on the sign. They span 0.019, or 37% of their mean size.", "lowest_site_near_the_fault": {"height_ang": 2.52, "segregation_energy_eV": {"r2SCAN": -0.081, "HSE06": -0.082, "PBEsol": -0.076}}, "sites": [{"height_ang": 0.93, "segregation_energy_eV": {"r2SCAN": 0.059, "HSE06": 0.053, "PBEsol": 0.04}, "r2SCAN": {"without_the_guest": {"neighbours_ang": "1 O at 1.932, 1 O at 1.970, 1 O at 1.975, 1 O at 2.062", "bader_charge_e": 1.28}, "neighbours_ang": "1 O at 1.847, 1 O at 1.860, 1 O at 1.873, 1 O at 1.908", "move_off_the_site_ang": 0.06, "bader_charge_e": 1.9, "gap_on_a_mesh_that_misses_the_band_edges_eV": 1.96}}, {"height_ang": 2.52, "segregation_energy_eV": {"r2SCAN": -0.081, "HSE06": -0.082, "PBEsol": -0.076}, "r2SCAN": {"without_the_guest": {"neighbours_ang": "1 O at 1.936, 1 O at 1.971, 2 O at 1.976", "bader_charge_e": 1.3}, "neighbours_ang": "1 O at 1.840, 2 O at 1.869, 1 O at 1.874", "move_off_the_site_ang": 0.03, "bader_charge_e": 1.91, "gap_on_a_mesh_that_misses_the_band_edges_eV": 1.94}}, {"height_ang": 4.15, "segregation_energy_eV": {"r2SCAN": 0.017}, "r2SCAN": {"without_the_guest": {"neighbours_ang": "2 O at 1.970, 2 O at 1.975", "bader_charge_e": 1.29}, "neighbours_ang": "3 O at 1.866, 1 O at 1.871", "move_off_the_site_ang": 0.03, "bader_charge_e": 1.91, "gap_on_a_mesh_that_misses_the_band_edges_eV": 1.93}}, {"height_ang": -5.77, "segregation_energy_eV": {"r2SCAN": -0.003}, "r2SCAN": {"without_the_guest": {"neighbours_ang": "3 O at 1.970, 1 O at 1.979", "bader_charge_e": 1.29}, "neighbours_ang": "3 O at 1.866, 1 O at 1.873", "move_off_the_site_ang": 0.04, "bader_charge_e": 1.91, "gap_on_a_mesh_that_misses_the_band_edges_eV": 1.92}}, {"height_ang": 10.62, "segregation_energy_eV": {"r2SCAN": 0.0}, "r2SCAN": {"without_the_guest": {"neighbours_ang": "3 O at 1.971, 1 O at 1.979", "bader_charge_e": 1.29}, "neighbours_ang": "3 O at 1.866, 1 O at 1.873", "move_off_the_site_ang": 0.04, "bader_charge_e": 1.91, "gap_on_a_mesh_that_misses_the_band_edges_eV": 1.88}}, {"height_ang": 12.24, "role": "the reference", "stands_at_eV": 0.0, "r2SCAN": {"without_the_guest": {"neighbours_ang": "3 O at 1.971, 1 O at 1.979", "bader_charge_e": 1.29}, "neighbours_ang": "3 O at 1.866, 1 O at 1.873", "move_off_the_site_ang": 0.04, "bader_charge_e": 1.91, "gap_on_a_mesh_that_misses_the_band_edges_eV": 1.88}}], "clean_fault_r2SCAN": {"energy_mJ_per_m2": 522, "expansion_along_the_normal_ang": 0.215, "volume_for_each_site_ang3": 11.92}, "perfect_crystal_r2SCAN": {"space_group": "P6_3mc (186)", "unstrained_cell_to_which_the_indices_refer": {"a_ang": 3.236, "b_ang": 3.236, "c_ang": 5.212, "alpha": 90.0, "beta": 90.0, "gamma": 120.0}, "bulk_modulus_at_fixed_shape_and_sites_GPa": 150, "unstrained_gap_eV": 1.26}, "structures_r2SCAN": {"about": "The atoms are those nearest the guest, in Å from it, with z along the fault's normal.", "cell_ang": [[10.423, 0.0, 0.0], [0.0, 11.208, 0.0], [-2.606, 0.0, 24.482]], "at_a_height_of_0.93_ang": ["Ga 0.000 0.000 0.000", "O 0.600 0.892 1.502", "O -1.859 0.077 0.000", "O 0.616 0.135 -1.764", "O 0.597 -1.812 0.036", "Zn 0.009 -1.928 -1.897", "Zn -2.616 0.963 1.607", "Zn -2.612 0.020 -1.889", "Zn 2.625 0.968 1.604", "Zn 2.638 0.066 -1.872", "O 3.235 0.073 0.001", "Zn -0.008 2.830 1.583", "Zn -0.015 -0.007 3.243", "Zn 2.640 -1.888 0.015", "Zn -0.015 -2.821 1.635", "Zn -2.622 -1.953 -0.011", "O -1.951 -1.918 -1.852", "Zn -0.007 0.981 -3.458"], "at_the_reference": ["Ga 0.000 0.000 0.000", "O 0.597 0.885 1.530", "O 0.597 0.885 -1.530", "O 0.595 -1.769 0.000", "O -1.873 0.002 0.000", "O 3.213 0.003 0.000", "Zn -2.617 -1.888 0.000", "Zn -2.615 0.948 1.640", "Zn -2.615 0.948 -1.640", "Zn 2.630 -1.873 0.000", "Zn 2.632 0.939 1.628", "Zn 2.632 0.939 -1.628", "Zn -0.003 2.825 1.619", "Zn -0.002 2.826 -1.619", "Zn -0.001 -2.815 -1.643", "Zn -0.001 -2.814 1.643", "Zn 0.003 -0.014 -3.262", "Zn 0.003 -0.014 3.262"]}, "run_times": ["r²SCAN relaxation of the perfect crystal, in the DFT code (4 atoms): 13 s on 8 vCPUs (AMD EPYC).", "a search of a boundary's structures on the learned potential PET-MAD (60 atoms): 88 s on 16 vCPUs (AMD EPYC).", "r²SCAN relaxation of a fault, with single points of it and of the perfect crystal, in the DFT code (60 atoms): 965 s on 16 vCPUs (Intel Xeon).", "a search of a guest's sites and forms on the learned potential PET-MAD (240 atoms): 274 s on 16 vCPUs (AMD EPYC).", "r²SCAN runs of the wide cell without a guest, in the DFT code, 2 runs (240 atoms): 36 to 194 s each on 16 vCPUs (AMD EPYC).", "r²SCAN relaxation and single point of a guest at one site, in the DFT code, 6 runs (240 atoms): 439 to 927 s each on 16 vCPUs (AMD EPYC, Intel Xeon).", "HSE06 single points on r²SCAN's structures, in the DFT code (240 atoms): 85 s on one H100.", "PBEsol search for the perfect crystal's volume, in the DFT code (4 atoms): 4 s on 8 vCPUs (AMD EPYC).", "PBEsol single points on r²SCAN's structures, in the DFT code, 3 runs (240 atoms): 179 to 344 s each on 16 vCPUs (AMD EPYC, Intel Xeon)."]}